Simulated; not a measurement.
{"formula": "YAs3O9", "space_group": "Cc", "property": "dielectric response", "method": {"name": "r²SCAN perturbation theory, at 0 K", "program": "dft", "known_error": "In our tests against measurements, in r²SCAN, electronic permittivities of main-group and closed-shell compounds were typically 4% too high (65 crystals), and static ones under 20 were 4% off (85, mostly measured at room temperature)."}, "notes": ["The indices and the reflectance, at normal incidence, hold well below the gap and above the vibrations, and the polarisability is by Clausius and Mossotti's relation. A single permittivity is a mean over directions, and the single index and the reflectance follow from the mean electronic permittivity. The principal indices are listed lowest first, and the birefringence is their spread.", "Tensors have x along a and y in the plane of a and b, and a Born tensor is that of the atom at its site's listed position, with a row for each direction of the field. An element's sites are numbered in the structure's order.", "The listed frequencies are harmonic, at Γ and transverse, with each degenerate set given once. Stability away from Γ wasn't calculated.", "The static permittivity is for a cell that keeps its shape, so it leaves out any part from a piezoelectric strain.", "The remaining notes are on the crystal's structure and ground state.", "The gap in r²SCAN is typically 20 to 30% too narrow, by our tests."], "values": {"static_permittivity": 6.64, "electronic_permittivity": 2.77, "ionic_permittivity": 3.87, "refractive_index": 1.66, "principal_refractive_indices": [1.647, 1.665, 1.681], "birefringence": 0.034, "reflectance_below_the_gap": 0.062, "electronic_polarisability_Å3_per_formula_unit": 18.7, "static_permittivity_tensor": [[6.67, 0, -0.16], [0, 6.94, 0], [-0.16, 0, 6.3]], "electronic_permittivity_tensor": [[2.81, 0, -0.04], [0, 2.77, 0], [-0.04, 0, 2.73]], "born_charges_e": [{"site": "Y", "mean": 4.26, "tensor": [[4.48, -0.05, -0.64], [-0.13, 4.17, 0.06], [0.65, 0.2, 4.13]]}, {"site": "As1", "mean": 3.64, "tensor": [[3.76, 0.08, 0.42], [-0.19, 3.55, -0.31], [-0.57, 0.67, 3.62]]}, {"site": "As2", "mean": 3.67, "tensor": [[3.76, -0.46, 0.03], [0.61, 4.06, 0.19], [-0.16, -0.2, 3.19]]}, {"site": "As3", "mean": 3.69, "tensor": [[3.58, 0.82, -0.14], [-0.53, 3.58, -0.37], [-0.26, 0.1, 3.92]]}, {"site": "O1", "mean": -1.69, "tensor": [[-2.56, -0.65, 0.64], [-0.56, -1.23, 0.26], [0.53, 0.11, -1.29]]}, {"site": "O2", "mean": -1.65, "tensor": [[-1.12, -0.07, -0.04], [-0.01, -1.74, -0.82], [0.07, -0.96, -2.11]]}, {"site": "O3", "mean": -1.66, "tensor": [[-1.57, -0.5, -0.67], [-0.62, -1.73, -0.73], [-0.6, -0.59, -1.68]]}, {"site": "O4", "mean": -1.75, "tensor": [[-1.12, 0.19, -0.52], [0.33, -1.39, 0.88], [-0.5, 0.84, -2.75]]}, {"site": "O5", "mean": -1.73, "tensor": [[-1.9, 1.15, 0.15], [1.02, -2.2, -0.26], [0.36, -0.43, -1.08]]}, {"site": "O6", "mean": -1.77, "tensor": [[-2.02, -1.06, 0.46], [-1.05, -2.18, 0.5], [0.55, 0.55, -1.12]]}, {"site": "O7", "mean": -1.66, "tensor": [[-1.55, -0.55, -0.39], [-0.61, -1.95, -0.67], [-0.56, -0.64, -1.48]]}, {"site": "O8", "mean": -1.65, "tensor": [[-1.16, 0.09, 0.05], [-0.05, -1.76, 0.89], [0.03, 0.86, -2.03]]}, {"site": "O9", "mean": -1.69, "tensor": [[-2.57, 0.33, 0.66], [0.46, -1.18, -0.21], [0.44, -0.2, -1.32]]}], "infrared_active_frequencies_cm-1": [54, 64, 69, 71, 83, 93, 94, 105, 108, 119, 123, 132, 148, 153, 158, 164, 167, 178, 187, 192, 193, 199, 202, 213, 222, 223, 225, 247, 252, 262, 263, 273, 277, 281, 289, 307, 308, 311, 327, 334, 336, 349, 356, 360, 363, 366, 375, 385, 396, 411, 421, 505, 515, 519, 525, 552, 555, 768, 795, 806, 828, 849, 861, 923, 923, 931, 934, 938, 940, 945, 951, 957, 958, 975, 1019], "permittivity_that_each_adds": [0.05, 0.02, 0.02, 0.01, 0.05, 0.0, 0.03, 0.05, 0.01, 0.01, 0.01, 0.0, 0.02, 0.08, 0.01, 0.0, 0.03, 0.08, 0.0, 0.01, 0.07, 0.35, 0.0, 0.44, 0.09, 0.35, 0.01, 0.02, 0.04, 0.1, 0.01, 0.0, 0.32, 0.14, 0.15, 0.06, 0.0, 0.06, 0.16, 0.01, 0.01, 0.0, 0.02, 0.01, 0.02, 0.05, 0.05, 0.05, 0.0, 0.03, 0.01, 0.0, 0.05, 0.04, 0.0, 0.02, 0.0, 0.1, 0.01, 0.12, 0.02, 0.11, 0.03, 0.03, 0.0, 0.01, 0.01, 0.08, 0.02, 0.03, 0.0, 0.02, 0.0, 0.0, 0.0], "other_optical_frequencies_cm-1": [], "highest_polar_longitudinal_frequency_cm-1": 1022}, "structure": {"cell": {"a": 14.724, "b": 6.96, "c": 10.48, "beta": 128.08}, "sites": [["Y", "4a", 0, 0.2298, 0], ["As", "4a", 0.1464, 0.4187, 0.8317], ["As", "4a", 0.2606, 0.0714, 0.7826], ["As", "4a", 0.3542, 0.3905, 0.6691], ["O", "4a", 0.0558, 0.3177, 0.8525], ["O", "4a", 0.0982, 0.4853, 0.1577], ["O", "4a", 0.1304, 0.0138, 0.6216], ["O", "4a", 0.2212, 0.4001, 0.4761], ["O", "4a", 0.2581, 0.2569, 0.8939], ["O", "4a", 0.3413, 0.1626, 0.7252], ["O", "4a", 0.3435, 0.0946, 0.4151], ["O", "4a", 0.3607, 0.4456, 0.287], ["O", "4a", 0.463, 0.3802, 0.6642]], "relaxed_in": "r²SCAN", "starting_structure": "a guess, made by putting other elements into another crystal's structure, and relaxing or resizing it with learned potentials"}, "ground_state": {"method": "r²SCAN", "program": "dft", "energy_above_hull_meV_per_atom": 46, "magnetic_order": "none"}, "notes_on_the_results": {"notes": ["Of the 3.87 that the ions add to the mean permittivity, 0.44 comes from the vibration at 213 cm⁻¹ (kinetic energy 39% O, 38% Y and 23% As), 0.35 from that at 199 cm⁻¹ (40% O, 39% Y and 21% As) and 0.35 from that at 223 cm⁻¹ (55% O, 31% Y and 14% As). The polar vibrations' mean frequency, weighted by what each adds and taken over inverse squares, is 228 cm⁻¹. That leaves out those under 83 cm⁻¹, which together add only 0.10.", "The lowest optical vibration's kinetic energy is 61% O and 29% As, and the highest one's 80% O and 20% As."]}, "run_times": {"this_property": ["r²SCAN DFPT Γ-point phonons, permittivity and Born charges with their ground state (26 atoms, 24 k-points, further k-points of its own for the field's response): 2.3 min on 16 vCPUs (Intel Xeon)."]}}